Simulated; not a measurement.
{"formula": "ZrH2S", "space_group": "R3m", "property": "effective masses", "method": {"name": "r²SCAN without spin–orbit coupling or phonons, as the bare bands' conductivity masses, averaged over each edge's carriers at 300 K", "program": "The DFT code and BoltzTraP2 26.3.1", "known_error": "In our tests against HSE06 with spin–orbit coupling, r²SCAN's mean masses were 8% off for the electrons of 12 semiconductors and 13% off for the holes of nine, which were mostly too light."}, "notes": ["A carrier's mass is the harmonic mean over directions.", "The distance to the next band is the least at one k-point, among the states within 0.1 eV of the edge.", "Coordinates of k are in the reciprocal axes of the conventional cell."], "caution": "The crystal's structure or ground state is in some doubt; see the notes after the results.", "values": {"electron_mass_mₑ": 0.54, "electron_masses_by_direction_mₑ": {"in the ab plane": 0.39, "along c": 2.6}, "electron_density_of_states_mass_mₑ": 2.9, "effective_density_of_conduction_states_at_300_K_per_cm3": 1.2e+20, "conduction_bottom_at": "near k = (0.09, 0, 0.58)", "distance_to_the_next_conduction_band_eV": 0.0, "hole_mass_mₑ": 0.23, "hole_masses_by_direction_mₑ": {"in the ab plane": 0.16, "along c": 2.5}, "hole_density_of_states_mass_mₑ": 0.45, "effective_density_of_valence_states_at_300_K_per_cm3": 7.5e+18, "valence_top_at": "zone-boundary point k = (0, 0, 1.5)", "distance_to_the_next_valence_band_eV": 2.24}, "structure": {"cell": {"a": 3.459, "c": 13.136}, "sites": [["Zr", "3a", 0, 0, 0], ["H", "3a", 0, 0, 0.3092], ["H", "3a", 0, 0, 0.607], ["S", "3a", 0, 0, 0.7952]], "relaxed_in": "r²SCAN", "starting_structure": "a guess, made by putting other elements into another crystal's structure, and relaxing or resizing it with learned potentials"}, "ground_state": {"method": "r²SCAN", "program": "dft", "energy_above_hull_meV_per_atom": 0, "magnetic_order": "none"}, "notes_on_the_results": {"notes": ["The remaining notes are on the crystal's structure and ground state.", "In r²SCAN, a gap as narrow as this crystal's is often half the real one, or less."]}, "run_times": {"this_property": ["r²SCAN single point with band energies, 6 runs (4 atoms, 675 k-points): from 5 s (bands at 1 k-point) to 9 s (bands at 320 k-points) on 4 vCPUs (Intel Xeon), summing to 42 s.", "BoltzTraP2, band interpolation and Boltzmann transport (4 atoms, 3 bands, 639 irreducible k-points): 13 s on 4 vCPUs (AMD EPYC).", "Together these used 3.7 vCPU-minutes."]}}